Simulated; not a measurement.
{"formula": "RbGeAt3", "space_group": "P2_1/m", "property": "relaxed structure and formation energy", "method": {"name": "r²SCAN+rVV10", "program": "our DFT code", "known_error": "On compounds with a large volume per atom in our tests, it missed measured formation enthalpies by 0.06 eV per atom and volumes by 1.7% on average."}, "notes": ["The values with spin–orbit coupling rest on a further run, with no atom moved. All the others leave it out. In our tests on six compounds, our DFT code and VASP differed by 0.01 eV per atom on average in the coupling's effect on the formation energy.", "The hull is built from a list of measured and predicted phases of these elements, in the same method. Most of those were relaxed by a learned potential and then loosely by DFT, which in a few left the potential's cell as it was.", "A label such as At1 counts that element's sites, in the structure's order.", "Nearly all the compounds of At from which the hull is built are copies of like elements' compounds, so a missing competing phase is likelier than usual.", "Spin–orbit coupling, left out unless a result names it, is strong in At. In our r²SCAN tests it raised four astatides' formation energies by 0.2 eV per At atom, lowered KAtF₄'s by as much, and narrowed the astatides' gaps by up to 0.9 eV.", "Astatine has no stable isotope, so this crystal is radioactive.", "The gap in r²SCAN+rVV10 is typically 20 to 30% too narrow, by our tests.", "With spin–orbit coupling a gap in r²SCAN+rVV10 is usually too narrow, so it needn't be nearer the real one than the gap without."], "caution": "Some of these results are doubtful; see the notes after them.", "values": {"formation_energy_eV_per_atom": -0.682, "energy_above_hull_meV_per_atom": 33, "band_gap_eV": 1.88, "gap_is_direct": false, "least_direct_gap_eV": 2.17, "density_g_per_cm3": 6.03, "volume_Å3_per_atom": 43.44, "magnetic_order": "none", "formation_energy_with_spin_orbit_eV_per_atom": -0.589, "band_gap_with_spin_orbit_eV": 1.56, "least_direct_gap_with_spin_orbit_eV": 1.62, "dimensions_of_bonding": 3, "is_polar": false, "nearest_neighbours_Å": {"Ge–At": 2.78, "Rb–At": 3.73}, "neighbours": {"Rb": "9 At at 3.73 to 4.31 Å and 1 Ge at 3.94 Å", "Ge": "5 At (1 at 2.78, 2 at 2.87 and 2 at 3.56 Å) [GeAt₃ trigonal pyramid; 1 more At at 4.13 Å]", "At1": "1 Ge at 2.78 Å and 3 Rb (1 at 3.73 and 2 at 4.31 Å)", "At2": "2 Ge at 2.87 and 3.56 Å and 3 Rb (1 at 3.78, 1 at 3.90 and 1 at 3.98 Å)"}, "lowest_mixture_of_other_formulas": [{"formula": "Rb4GeAt6", "space_group": "R-3c", "share_of_atoms": 0.55, "formation_energy_eV_per_atom": -1.147, "structure_is_by_analogy": true}, {"formula": "GeAt2", "space_group": "P-3m1", "share_of_atoms": 0.45, "formation_energy_eV_per_atom": -0.168, "structure_is_by_analogy": true}], "energy_above_that_mixture_meV_per_atom": 25}, "structure": {"cell": {"a": 6.776, "b": 8.369, "c": 8.009, "beta": 106.97}, "sites": [["Rb", "2e", 0.2007, 0.25, 0.2945], ["Ge", "2e", 0.48, 0.25, 0.9264], ["At", "2e", 0.848, 0.25, 0.8389], ["At", "4f", 0.304, -0.01, 0.6975]], "relaxed_in": "r²SCAN+rVV10", "before_relaxation": {"source": "a guess, made by putting other elements into a known structure and scaling its cell", "space_group": "P2_1/m", "cell": {"a": 6.831, "b": 8.175, "c": 9.408, "beta": 106.34}, "sites": [["Rb", "2e", 0.1743, 0.25, 0.2943], ["Ge", "2e", 0.4262, 0.25, 0.8795], ["At", "2e", 0.8239, 0.25, 0.8744], ["At", "4f", 0.3122, 0.0062, 0.6767]]}}, "notes_on_the_results": {"notes": ["DFT reaches this structure both by itself and after a learned potential has taken the relaxation's first steps. No distortion of lower symmetry was looked for, except any that an order of spins or orbitals brings, so the crystal may be unstable against one.", "The crystal's relaxation moved far from the starting structure.", "The formation energy is relative to bcc Rb, diamond Ge and solid At₂ (a calculated form, as the solid has never been made).", "The crystal lies 33 meV per atom above another structure of this formula, one built by analogy with a form of RbSnI₃, in space group Pnma. That structure has a formation energy of −0.715 eV per atom and 41.2 Å³ per atom, and is listed with 20 atoms in its primitive cell. On its own mesh of k-points, that structure's gap is 1.9 eV in r²SCAN+rVV10.", "No moments survive from a start with parallel spins.", "The band gap is indirect, from a point near k = (0.01, 0.29, 0.49) to the zone-boundary point k = (0.5, 0, 0). The least direct gap lies at a point near k = (0.5, 0.12, 0). Here k is in the reciprocal axes of the conventional cell."]}, "run_times": {"relaxation_and_ground_state": ["The learned potential PET-MAD, first guess at the structure, which DFT may not use (10 atoms): 10 s on 4 vCPUs (AMD EPYC).", "Our DFT code, r²SCAN+rVV10 single point, 3 runs (10 atoms): from 42 s (16 k-points) to 1.8 min (24 k-points, spin-polarised) on 4 vCPUs (Intel Xeon), summing to 4.1 min.", "Our DFT code, r²SCAN+rVV10 relaxation, unconverged (10 atoms, 24 k-points, 30 steps): 8.5 min on 16 vCPUs (Intel Xeon).", "Our DFT code, r²SCAN+rVV10 relaxation, 2 runs (10 atoms): 61 s (24 k-points, 5 steps) and 74 s (90 k-points, 2 steps) on 16 vCPUs (Intel Xeon).", "Our DFT code, r²SCAN+rVV10 relaxation, 2 runs (10 atoms): 53 s (16 k-points, 2 steps) and 7.7 min (12 k-points, 15 steps) on 4 vCPUs (Intel Xeon).", "Our DFT code, r²SCAN+rVV10 single point with band energies, 3 runs (10 atoms, 24 k-points): from 12 s (bands at 27 k-points) to 39 s (bands at 72 k-points) on 16 vCPUs, summing to 82 s.", "Our DFT code, r²SCAN+rVV10+SOC single point with band energies, 2 runs (10 atoms, 16 k-points): 2.2 min (bands at 16 k-points) and 22 min (with a search for the band edges over many further k-points) on 16 vCPUs (Intel Xeon).", "Together these used 10 vCPU-hours."]}}